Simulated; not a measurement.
{"series": "Adsorption of the halogens on β-Si₃N₄(0001) with 6.0 NH₂ and 6.0 NH per nm²", "what_changes": "the halogen", "about": "These values are gathered from the members' own records, and the series may have further members that aren't given here. A pair of members is compared in the methods that have both. The methods disagree on it if two put it in opposite orders, each by more than any stated margin, and it's otherwise too close to tell if one is within that margin. Signs are counted likewise. A percentage is null where the mean size is within the margin. Agreement between methods doesn't show that they're right.", "quantities": [{"quantity": "adsorption energy, in eV", "methods_and_checks": ["Plane-wave PAW DFT, with one adsorbate in a periodic slab's cell. A learned potential proposed the poses, r²SCAN+rVV10 relaxed the best, and the other functionals took its lowest structure, which they relaxed again on metals and left as it was elsewhere, so another form may be lower in them. Each value is for the lowest structure found in which the adsorbate stays whole, counted from the clean slab and the free adsorbate, and is negative for binding. A member that reacted in every start, or in effect in its lowest structure, is missing. Reactions weren't searched for and no barrier was calculated, so a member with no remark on a lower product may be only metastable too. Members can also differ in their cell, as each one's coverage shows, and unlike surfaces in their slab's thickness and in how fully they're ended."], "members": [{"member": "Cl2", "note": "0.7 per nm²; Cl partly bonded to the surface's N at 2.21 Å, hydrogen-bonded; its class is unchecked against measurements", "r²SCAN+rVV10": -0.74, "rev-vdW-DF2": -0.72, "RPBE-D3": -0.72, "HSE06-D3": -0.56, "ωB97M-V": -0.28}, {"member": "Br2", "note": "0.7 per nm²; Br bonded to the surface's N at 2.31 Å, hydrogen-bonded; its class is unchecked against measurements", "r²SCAN+rVV10": -0.9, "rev-vdW-DF2": -0.84, "RPBE-D3": -0.88, "HSE06-D3": -0.84, "ωB97M-V": -0.52}], "agreement": {"margin": 0.05, "all methods": {"on_each_member's_sign": {"agree": 2, "disagree": 0}, "on_each_pair's_order": {"agree": 1, "disagree": 0}}, "rev-vdW-DF2 against r²SCAN+rVV10": {"on_each_member's_sign": {"agree": 2, "disagree": 0}, "on_each_pair's_order": {"agree": 1, "disagree": 0}, "mean_difference": 0.04, "mean_absolute_difference_as_percent_of_the_mean_size": 4.9, "mean_absolute_difference_in_changes_between_members_as_percent_of_their_mean_size": 25.0}, "RPBE-D3 against r²SCAN+rVV10": {"on_each_member's_sign": {"agree": 2, "disagree": 0}, "on_each_pair's_order": {"agree": 1, "disagree": 0}, "mean_difference": 0.02, "mean_absolute_difference_as_percent_of_the_mean_size": 2.4, "mean_absolute_difference_in_changes_between_members_as_percent_of_their_mean_size": 0.0}, "HSE06-D3 against r²SCAN+rVV10": {"on_each_member's_sign": {"agree": 2, "disagree": 0}, "on_each_pair's_order": {"agree": 1, "disagree": 0}, "mean_difference": 0.12, "mean_absolute_difference_as_percent_of_the_mean_size": 14.6, "mean_absolute_difference_in_changes_between_members_as_percent_of_their_mean_size": 75.0}, "ωB97M-V against r²SCAN+rVV10": {"on_each_member's_sign": {"agree": 2, "disagree": 0}, "on_each_pair's_order": {"agree": 1, "disagree": 0}, "mean_difference": 0.42, "mean_absolute_difference_as_percent_of_the_mean_size": 51.2, "mean_absolute_difference_in_changes_between_members_as_percent_of_their_mean_size": 50.0}}}]}